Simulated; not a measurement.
{"formula": "Sr6ZnNb2O12", "space_group": "C2/m", "property": "elastic stiffness", "method": {"name": "r²SCAN, from the stresses under small strains with the atoms relaxed, at 0 K", "program": "dft", "known_error": "In our tests of r²SCAN on semiconductors and insulators without moments, the bulk modulus was typically 6% from the measured one (167 crystals), and the shear modulus 4%, mostly too high (57)."}, "notes": ["The remaining notes are on the crystal's structure and ground state.", "The gap in r²SCAN is typically 20 to 30% too narrow, by our tests."], "caution": "Some of these results are doubtful; see the notes after them.", "structure": {"cell": {"a": 16.893, "b": 5.642, "c": 6.949, "beta": 113.91}, "sites": [["Sr", "4i", 0.1093, 0, 0.7089], ["Sr", "4i", 0.2039, 0, 0.2942], ["Sr", "4i", 0.4505, 0, 0.7092], ["Zn", "2a", 0, 0, 0], ["Nb", "4i", 0.3358, 0, 0.0017], ["O", "4e", 0.25, 0.25, 0], ["O", "4i", 0.0574, 0, 0.3376], ["O", "4i", 0.2807, 0, 0.6826], ["O", "4i", 0.3864, 0, 0.317], ["O", "8j", 0.086, 0.2566, 0.0009]], "relaxed_in": "r²SCAN", "starting_structure": "a guess, made by putting other elements into another crystal's structure, and relaxing or resizing it with learned potentials"}, "values": {"bulk_modulus_GPa": null, "shear_modulus_GPa": null, "young_modulus_GPa": null, "poisson_ratio": null, "elastically_stable": null, "elastic_constants_GPa": null, "density_g_per_cm3": 5.32}, "ground_state": {"method": "r²SCAN", "program": "dft", "energy_above_hull_meV_per_atom": 0, "magnetic_order": "none"}, "notes_on_the_results": {"notes": ["A strain of about 1% moves atoms by up to 0.15 Å, too far for the stresses to be taken as linear in it, so there are no reliable elastic constants. The crystal is very soft along that motion, or unstable. Atoms of the site O2, counting that element's sites in the structure's order, move furthest, one of them roughly along b, under the strain ε₂ = +1%, ε₄ = −1.5% (x along a and y in the plane of a and b).", "A linear fit to the stresses all the same gives, in GPa, C₁₁ = 199, C₁₂ = 75.4, C₁₃ = 85.1, C₂₂ = 184, C₂₃ = 91.7, C₃₃ = 216, C₄₄ = 61.4, C₅₅ = 65.1, C₆₆ = 67.3, C₁₅ = 0.6, C₂₅ = −2.3, C₃₅ = 1.9, C₄₆ = 2.3 (atoms relaxed under strains of about 1%, x along a and y in the plane of a and b). Hill's mean of those gives a bulk modulus of 122 GPa and a shear modulus of 61.6 GPa. These numbers may be far off, and don't count as results."]}, "run_times": {"this_property": ["r²SCAN relaxation in a fixed cell for the elastic constants, 8 runs (21 atoms, 60 k-points): from 12 s (5 steps) to 32 s (7 steps) on 16 vCPUs, summing to 2.9 min."]}}